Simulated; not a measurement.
{"formula": "CrV4S8", "space_group": "P6_3/mmc", "property": "a calculation that gave no result", "of": {"calculation": "the phonons' Boltzmann equation", "settings": {"functional": "r2SCAN", "temperature": 300, "grain": 100}}, "method": {"name": "the phonons' Boltzmann equation, for the crystal as relaxed in r²SCAN", "program": "dft"}, "notes": ["The remaining notes are on the crystal's structure and ground state.", "r²SCAN can choose the wrong magnetic order, or give one to a crystal that really has none."], "caution": "The crystal's structure or ground state is in some doubt; see the notes after the results.", "structure": {"cell": {"a": 6.43, "c": 11.896}, "sites": [["Cr", "2a", 0, 0, 0], ["V", "2b", 0, 0, 0.25], ["V", "6h", 0.4925, 0.985, 0.25], ["S", "4f", "1/3", "2/3", 0.1242], ["S", "12k", 0.1662, 0.3324, 0.6277]], "relaxed_in": "r²SCAN", "starting_structure": "a guess, made by putting other elements into another crystal's structure, and relaxing or resizing it with learned potentials"}, "ground_state": {"method": "r²SCAN", "program": "dft", "energy_above_hull_meV_per_atom": 44, "magnetic_order": "antiferromagnetic"}, "notes_on_the_results": {"notes": ["The conductivity isn't settled, since in 2 of the first 2 pairs of displaced supercells the electrons settled with other magnetic moments than the crystal's at rest.", "The remaining notes are on the crystal's structure and ground state.", "In its magnetic order, a distortion shifts atoms by up to 0.03 Å, which is averaged out in the structure that is given.", "Calculated moments can open a gap as narrow as this crystal's in one that is really a metal, as r²SCAN's do in TaSe₂, though a real gap may also be wider."]}, "run_times": {"this_calculation": ["Drawing of randomly displaced supercells: 3 s on 4 vCPUs (AMD EPYC).", "r²SCAN single point, 4 runs (2×2×2 k-mesh, spin-polarised): from 5.0 min (156 atoms) to 35 min (260 atoms) on 16 vCPUs, summing to 70 min.", "Together these used 19 vCPU-hours."]}}